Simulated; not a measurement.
{"formula": "K2HfGe2O7", "space_group": "C2/c", "property": "band gap", "method": {"name": "HSE06, without phonons or spin–orbit coupling, but for the values that name the coupling", "program": "dft", "known_error": "In our tests on crystals other than halides to which it gave 4 to 6 eV, HSE06 missed 14 measured band gaps by 0.4 eV on average, nearly always too narrow, and 28 edges of absorption by as much, either way."}, "notes": ["HSE06's band edges were sought on its k-mesh, at points where the ground state's bands lie at or near their edges, and where its own levels pointed to a narrower gap. So a place that symmetry doesn't fix is usually taken from those bands, and is only rough.", "The change that spin–orbit coupling makes to the gap is from HSE06 made self-consistent with it.", "Coordinates of k are in the reciprocal axes of the conventional cell."], "values": {"band_gap_eV": 5.87, "gap_type": "indirect", "valence_top_at": "near k = (0, 0.15, 0)", "conduction_bottom_at": "Γ", "least_direct_gap_eV": 5.91, "least_direct_gap_at": "Γ", "band_gap_with_spin_orbit_eV": 5.87, "least_direct_gap_with_spin_orbit_eV": 5.91}, "structure": {"cell": {"a": 9.946, "b": 5.542, "c": 12.942, "beta": 105.25}, "sites": [["K", "8f", 0.1506, 0.2083, 0.68], ["Hf", "4c", 0.25, 0.25, 0], ["Ge", "8f", 0.0363, 0.2812, 0.3787], ["O", "4e", 0, 0.1408, 0.25], ["O", "8f", 0.1221, 0.4471, 0.8725], ["O", "8f", 0.1277, 0.3404, 0.1019], ["O", "8f", 0.1322, 0.0588, 0.459]], "relaxed_in": "r²SCAN", "starting_structure": "a guess, made by putting other elements into another crystal's structure, and relaxing or resizing it with learned potentials"}, "ground_state": {"method": "r²SCAN", "program": "dft", "energy_above_hull_meV_per_atom": 0, "band_gap_eV": 4.75, "band_gap_with_spin_orbit_eV": 4.75, "magnetic_order": "none"}, "notes_on_the_results": {"notes": ["At their nearest, the two edges' k-points lie 0.17 Å⁻¹ apart."]}, "run_times": {"this_property": ["HSE06 single point with band energies, 2 runs (24 atoms, 15 k-points): 20 s (bands at 1 k-point) and 40 s (bands at 6 k-points) on 16 vCPUs (Intel Xeon).", "HSE06+SOC single point with band energies (24 atoms, 15 k-points, bands at 1 k-point): 99 s on 32 vCPUs (Intel Xeon).", "Together these used 69 vCPU-minutes."]}}